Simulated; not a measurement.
{"formula": "SrTiSi3O9", "space_group": "P-6c2", "property": "Bader charges", "method": {"name": "r²SCAN, with Bader's analysis of the density", "program": "our DFT code", "known_error": "In our tests on over 100 crystals, our DFT code's and VASP's mean charges of an element differed by 0.01 e in the median, and by about 0.3 e at most, in perchlorates, where our DFT code's match a calculation with all the electrons."}, "notes": ["Sites are numbered by element in the order of the structure's list, and are given only where an element's atoms differ by 0.05 e or more.", "A Bader charge is not an oxidation state: in a salt it's usually smaller, and in an alloy it also counts how the atoms share the space.", "Our own script averages the atoms' charges, and gives any maximum of the density on a bond between two like atoms of a non-metal or metalloid to those atoms.", "The remaining notes are on the crystal's structure and ground state.", "In a wide-gap oxide of Ti, V, Nb, Ta, Mo or W, the gap in r²SCAN is typically 0 to 15% below the measured edge of absorption, by our tests."], "structure": {"cell": {"a": 6.515, "c": 9.82}, "sites": [["Sr", "2a", 0, 0, 0], ["Ti", "2c", "1/3", "2/3", 0], ["Si", "6k", 0.4383, 0.0429, 0.25], ["O", "6k", 0.4104, 0.2791, 0.25], ["O", "12l", 0.0978, 0.4086, 0.1124]], "relaxed_in": "r²SCAN", "starting_structure": "a guess, made by putting other elements into a known structure and scaling its cell"}, "values": {"mean_charges_e": {"Sr": 1.73, "Ti": 2.45, "Si": 3.33, "O": -1.58}, "charges_of_unlike_sites_e": {"O1": -1.69, "O2": -1.52}, "mean_basin_volumes_Å3": {"Sr": 19.1, "Ti": 6.7, "Si": 2.8, "O": 15.9}}, "ground_state": {"method": "r²SCAN", "program": "our DFT code", "energy_above_hull_meV_per_atom": 8, "magnetic_order": "none"}, "run_times": {"this_property": ["Our DFT code, r²SCAN single point with Bader charges (28 atoms, 144 k-points): 48 s on 4 vCPUs (AMD EPYC)."]}}